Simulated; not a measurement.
{"material": "P6₃/mmc Ru(0001) on R-3c Al₂O₃(0001)", "family": "metals on semiconductors and insulators", "design": {"substrate": "Al2O3", "film": "Ru", "fit": 1}, "method": "One abrupt interface between two stoichiometric slabs in vacuum, at 0 K, with the film strained to the substrate. Indices are on the axes of each space group's standard setting. Each crystal was relaxed beforehand in r²SCAN+rVV10 in VASP. The learned potential PET-MAD ranked its faces and endings, and with D3 chose the arrangement, and but for magnetic metals and some other magnets set the film's thinning and inner displacements and each slab's far face, which DFT holds as they are. r²SCAN+rVV10 in our DFT code (PAW, 480 eV, dipole correction) relaxed up to 6 Å on each side of the interface, and the same atoms of each slab alone, for up to three pairs of endings. The values are those of the pair with the highest work of separation less the cost of its two cuts, which is the potential's less what the bare slabs gain in DFT. Band edges are those of the unstrained bulk crystals in HSE06, plus any spin–orbit shift from r²SCAN in VASP, lined up by the atoms' potentials in each slab's middle, and followed to the interface along any field there.", "check_against_measurements": {"summary": "The barriers were compared with published measurements on 249 pairs, whatever face was measured and with a pair's two barriers related by its measured gap, and were 0.45 eV off for electrons and 0.53 for holes (root mean square), with the largest misses on wide gaps. Their differences between two substrates under one metal beat predicting none, though for electrons only narrowly without the gaps of over 5 eV, but those between two metals on one substrate didn't: they were 0.44 eV off against 0.38, though 70% of those measured at 0.2 eV or more had the right sign. The works were compared with those of 62 pairs, mostly from liquid drops on ceramics or glass and then raised by 28% (the median by which the solid metals' calculated surface energies exceed their liquids' measured surface tensions), and were 0.76 J/m² too high on average, most of all on nitrides, SiC and diamond, and their differences were worse than predicting none (1.04 against 0.54 J/m²). The dipole is unchecked. Where two metals' barriers were calculated to differ by 0.65 eV or more, the measured difference was typically a third of that, so a ranking of metals is the calculation's, and may not hold in real contacts. The 25 electron barriers that were calculated at 0.6 eV or less, with 1.5 eV or more for holes, were 0.5 eV too low on average. About a fifth of the library was added after this comparison: most of its magnets, ordered alloys and semimetals, every crystal of over 24 atoms, and those with Pr, Nd or a noble gas. Eleven electron barriers with those metals, seven of them Cr's, were then 0.77 eV off, or 0.43 without Cr on BN, which was 2.2 eV too low. Three more were stopped unfinished.", "properties": {"electron barrier": {"bar": "missed, with an error in a change of substrate of 0.63 eV, against a bar of 0.40 and 1.31 for predicting no change", "least_change_taken_as_resolved": "0.65 eV"}, "hole barrier": {"bar": "missed, with an error in a change of substrate of 0.80 eV, against a bar of 0.40 and 1.71 for predicting no change", "least_change_taken_as_resolved": "0.8 eV"}}, "failed": {"a barrier's change between two metals on one substrate": "an error of 0.44 eV, against a bar of 0.40 and 0.38 for predicting no change", "work of separation": "an error in a change of 1.04 J/m², against a bar of 0.45 and 0.54 for predicting no change"}}, "known_limit": "Against measurements of liquid metals on crystals with a gap, this method's works of separation did worse than predicting no change. They are those of ideal, clean faces, and can be many times the measured ones, above all on diamond, SiC and nitrides. Our DFT code often warns that a k-mesh, which is shifted off Γ, lacks the crystal's symmetry. For 107 bulk crystals with that warning, the HSE06 gaps were within 0.1 eV of VASP's. Its effect on the slabs is untested.", "warnings": ["Nothing tests how far the two crystals would react in time, or whether this interface could be grown. Other faces, endings or oxygen contents can give very different values."], "substrate": {"formula": "Al2O3", "space_group": "R-3c", "lattice_lengths_A": [4.749, 4.749, 12.952], "face": "(0001)", "cells_in_the_ending": 1, "outer_planes_before_relaxing": "Al, O₃ at 0.8 Å, Al at 1.7 Å, Al at 2.2 Å", "on_the_relaxed_bare_face": "each element's outermost atom lies at a depth of 0.0 Å for Al and 0.2 Å for O", "hse06_gap_eV": 8.2, "r2scan_rvv10_gap_without_spin_orbit_coupling_eV": 7.18, "spin_orbit_coupling_included": false, "bare_ionisation_energy_eV": 7.6, "bare_electron_affinity_eV": -0.6}, "film": {"formula": "Ru", "space_group": "P6_3/mmc", "lattice_lengths_A": [2.699, 2.699, 4.267], "face": "(0001)", "cells_in_the_ending": 1, "outer_planes_before_relaxing": "Ru, Ru at 2.1 Å", "note": "The lattice lengths are the unstrained crystal's, and the bare levels the strained film's.", "bare_work_function_eV": 5.08}, "fit": "3 cells of Ru(0001) on 1 of Al₂O₃(0001), with [01-10] along [1-210], in 19.5 Å² and 58 atoms; the film is strained by +1.6% and +1.6% in the plane and −0.6% along its normal", "values": {"electron_barrier_eV": 3.75, "hole_barrier_eV": 4.44, "work_of_separation_J_per_m2": 2.11, "shortest_distance_across_A": 2.38, "interface_dipole_eV": 1.93}, "standard_errors": {}, "definitions": {"electron_barrier_eV": "The substrate's conduction edge less the Fermi level.", "hole_barrier_eV": "The Fermi level less the substrate's valence edge.", "work_of_separation_J_per_m2": "The energy to part the interface into two relaxed slabs, with the film still strained.", "shortest_distance_across_A": "The shortest distance between an atom of the substrate and one of the film.", "interface_dipole_eV": "How far joining raises the film's levels against the substrate's, from where a common vacuum level puts them."}, "search": ["the learned potential PET-MAD, with D3's dispersion, relaxed 32 placings, and has a work of separation of 2.15 J/m² for this one", "Al₂O₃ ends, before relaxing and in one cell of its face, in Al, O₃ at 0.8 Å, Al at 1.7 Å, Al at 2.2 Å", "Ru ends, before relaxing and in one cell of its face, in Ru, Ru at 2.1 Å"], "other_endings": [], "bonding": "shortest distance across 2.38 Å (Ru–O, the film's atom first); contacts within 1.17 times their covalent radii and 0.7 Å of both atoms' shortest: Ru–O 15.4 per nm² at 2.38 Å, Ru–Al 15.4 per nm² at 2.54 Å", "structure": {"cell_A": [[4.749, 0.0, 0.0], [-2.375, 4.113, 0.0], [0.0, 0.0, 43.2]], "symbols": "Al O O O Al Al O O O Al Al O O O Al Al O O O Al Al O O O Al Al O O O Al Al O O O Al Al O O O Al Ru Ru Ru Ru Ru Ru Ru Ru Ru Ru Ru Ru Ru Ru Ru Ru Ru Ru", "substrate_atoms": 40, "positions_from_the_learned_potential_A": [[0.0, 2.74, 7.54], [0.8, 1.27, 7.73], [3.25, 0.06, 7.73], [3.07, 2.78, 7.73], [2.37, 1.37, 8.61], [2.37, 4.11, 8.87], [1.64, 0.09, 9.87], [3.85, 1.37, 9.88], [1.63, 2.65, 9.87], [0.0, 2.74, 10.75], [2.37, 1.37, 11.21], [0.73, 4.0, 12.05], [-1.45, 2.74, 12.05], [0.73, 1.48, 12.05], [2.37, 4.11, 12.89], [0.0, 2.74, 13.37], [1.65, 2.85, 14.21], [-0.92, 4.11, 14.21], [4.02, 1.26, 14.21], [2.37, 1.37, 15.05], [0.0, 0.0, 15.53], [3.1, 2.63, 16.37], [0.92, 1.37, 16.37], [3.1, 0.11, 16.37], [-0.0, 2.74, 17.21], [2.37, 1.37, 17.69], [-0.73, 1.48, 18.53], [1.45, 2.74, 18.53], [-0.73, 4.0, 18.53], [4.75, 0.0, 19.36], [-0.0, 2.74, 19.84], [0.74, 1.27, 20.7], [3.28, 0.01, 20.7], [3.1, 2.84, 20.7], [2.37, 1.37, 21.67], [-0.0, 0.0, 21.94], [1.57, 0.1, 22.84], [3.88, 1.31, 22.84], [1.68, 2.71, 22.84], [0.0, 2.74, 23.32], [0.01, 0.0, 35.66], [-0.79, 1.37, 33.63], [0.0, 0.0, 31.49], [-0.79, 1.38, 29.4], [0.0, 0.0, 27.28], [3.91, 1.31, 25.21], [2.38, 1.38, 35.66], [1.59, 2.75, 33.63], [2.38, 1.37, 31.49], [1.58, 2.75, 29.4], [2.38, 1.37, 27.28], [1.66, 2.74, 25.21], [0.01, 2.75, 35.66], [1.59, 0.0, 33.63], [0.0, 2.74, 31.49], [-0.79, 4.11, 29.4], [0.0, 2.75, 27.23], [1.54, 0.08, 25.21]], "relaxed_positions_A": [[0.0, 2.74, 7.54], [0.8, 1.27, 7.73], [3.25, 0.06, 7.73], [3.07, 2.78, 7.73], [2.37, 1.37, 8.61], [2.37, 4.11, 8.87], [1.64, 0.09, 9.87], [3.85, 1.37, 9.88], [1.63, 2.65, 9.87], [0.0, 2.74, 10.75], [2.37, 1.37, 11.21], [0.73, 4.0, 12.05], [-1.45, 2.74, 12.05], [0.73, 1.48, 12.05], [2.37, 4.11, 12.89], [0.0, 2.74, 13.37], [1.65, 2.85, 14.21], [-0.92, 4.11, 14.21], [4.02, 1.26, 14.21], [2.37, 1.37, 15.05], [0.0, 0.0, 15.53], [3.1, 2.63, 16.37], [0.92, 1.37, 16.37], [3.1, 0.11, 16.37], [0.0, 2.74, 17.21], [2.37, 1.37, 17.69], [-0.73, 1.48, 18.53], [1.45, 2.74, 18.53], [-0.73, 4.0, 18.53], [4.75, -0.0, 19.36], [-0.0, 2.74, 19.85], [0.74, 1.27, 20.7], [3.28, 0.01, 20.7], [3.11, 2.83, 20.7], [2.37, 1.37, 21.68], [-0.0, -0.0, 21.94], [1.57, 0.1, 22.85], [3.88, 1.31, 22.85], [1.68, 2.7, 22.85], [-0.0, 2.74, 23.32], [0.01, 0.01, 35.66], [-0.79, 1.38, 33.62], [0.01, 0.01, 31.49], [-0.79, 1.38, 29.37], [0.01, 0.01, 27.26], [3.91, 1.29, 25.23], [2.38, 1.38, 35.66], [1.59, 2.75, 33.62], [2.38, 1.38, 31.49], [1.58, 2.75, 29.37], [2.38, 1.38, 27.26], [1.68, 2.74, 25.23], [0.01, 2.75, 35.66], [1.59, 0.01, 33.62], [0.01, 2.75, 31.49], [-0.79, 4.12, 29.37], [0.0, 2.75, 27.24], [1.54, 0.09, 25.23]], "largest_force_eV_per_A": 0.038}, "run_times": ["structure search with the learned potential PET-MAD and D3 (58 atoms): 147 s on 16 vCPUs (AMD EPYC).", "r²SCAN+rVV10 potentials and edges of a bulk crystal in our DFT code (10 atoms): 8 s on 16 vCPUs (AMD EPYC).", "HSE06 band edges of a bulk crystal in our DFT code (10 atoms): 20 s on 16 vCPUs (Intel Xeon).", "r²SCAN+rVV10 relaxation of a slab in our DFT code, 3 runs (18 to 58 atoms): 20 to 66 s each on 16 vCPUs (AMD EPYC).", "r²SCAN+rVV10 single point of a slab in our DFT code, 3 runs (18 to 58 atoms): 19 to 277 s each on 16 vCPUs (AMD EPYC, Intel Xeon)."]}